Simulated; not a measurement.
{"formula": "LaCu2AlGe", "space_group": "P4/nmm", "property": "plasma frequency and Fermi velocity", "method": {"name": "r²SCAN", "program": "The DFT code and BoltzTraP2 26.3.1", "known_error": "In our tests on 28 metals, its plasma frequencies missed the measured ones by 13% in the median and were mostly too high, most of all in the magnets Fe and FeSn, at 1.7 and 2.6 times the measured."}, "notes": ["BoltzTraP2 interpolated the bands from 276 irreducible k-points. The sums over the Fermi surface are at 300 K, without spin–orbit coupling. The plasma frequency is Drude's, unscreened. All electrons are taken to have one mean free path λ, which isn't calculated. Correlations that make electrons heavier are left out."], "structure": {"origin_choice": 2, "cell": {"a": 4.206, "c": 10.324}, "sites": [["La", "2c", 0.25, 0.25, 0.2386], ["Cu", "2a", 0.75, 0.25, 0], ["Cu", "2c", 0.25, 0.25, 0.6335], ["Al", "2b", 0.75, 0.25, 0.5], ["Ge", "2c", 0.25, 0.25, 0.871]], "relaxed_in": "r²SCAN", "starting_structure": "a guess, made by putting other elements into a known structure and scaling its cell"}, "values": {"plasma_frequency_eV": 4.74, "rms_fermi_velocity_1e5_m_per_s": 6.21, "resistivity_times_mean_free_path_1e-16_ohm_m2": 14.9, "lowest_plasma_frequency_eV": 4.22, "highest_plasma_frequency_eV": 4.98, "resistivity_times_mean_free_path_along_best_axis_1e-16_ohm_m2": 13.3, "resistivity_times_mean_free_path_along_worst_axis_1e-16_ohm_m2": 19.4}, "ground_state": {"method": "r²SCAN", "program": "dft", "energy_above_hull_meV_per_atom": 22, "magnetic_order": "none"}, "notes_on_the_results": {"notes": ["The plasma frequency is 4.98 eV in the ab plane and 4.22 along c, with a root mean square of 4.74. On their own k-mesh, these sums have 0.41 states per eV and atom at the Fermi level.", "The resistivity times λ is 13.3 × 10⁻¹⁶ Ω m² in the ab plane and 19.4 along c, with a harmonic mean of 14.9."]}, "run_times": {"this_property": ["r²SCAN single point with band energies (10 atoms, 256 k-points, bands at 50 k-points): 15 s on 4 vCPUs (AMD EPYC).", "r²SCAN single point with band energies, 4 runs (10 atoms, 256 k-points): from 11 s (bands at 126 k-points) to 17 s (bands at 320 k-points) on 16 vCPUs (AMD EPYC), summing to 56 s.", "BoltzTraP2, band interpolation and Boltzmann transport, 3 runs (10 atoms, 5 bands): from 7 s (50 irreducible k-points) to 7 s (276 irreducible k-points) on 4 vCPUs (AMD EPYC), summing to 21 s.", "Together these used 17 vCPU-minutes."]}}